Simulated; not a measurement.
{"title": "Diffusion of F through TaB₂, as an interstitial", "series": ["F in conducting borides, oxides and phosphides, between the sites", "Light impurities in TaB₂, between the sites"], "method": "Plane-wave PAW DFT in VASP 6.6.1, in a neutral periodic cell of the ideal crystal, of fixed size, with no spin–orbit coupling. The supercells have no spin, though PBEsol tested the guest's main structures for a moment. The learned potentials PET-OMat-S 1.0 and PET-MAD-S 1.6 proposed structures and shaped the optimiser's steps, and give none of the values. r²SCAN relaxed them with quicker settings: a coarse 2×2×2 k-mesh, a smearing of 0.2 eV, a cutoff of 400 eV, and softer PAW datasets, some with fewer semicore shells. Those also gave the guest's force constants, by central differences with the host held still. Its final energies are single points at 500 eV, with the recommended or harder datasets, on a 5×5×5 mesh in the coarse mesh's density (Harris's energy), extrapolated from a smearing of 0.1 eV to none. For those each structure was given any symmetry that it had within 0.1 Å, and stretched to those datasets' lattice, which was relaxed at 800 eV. r²SCAN+rVV10, PBEsol and RPBE gave single points at those structures on the coarse mesh, stretched to each one's own lattice (for r²SCAN+rVV10 only to first order, by the pressure), and take r²SCAN's correction for the mesh and its force constants. Each relaxed its own gases and elements.", "search": "Between them the potentials found 16 forms and tried 75 paths. r²SCAN's runs on those that could matter numbered 11 for single points, 2 for relaxations and 2 for searches for saddles. Each new saddle that converged was followed down to its ends. Twenty random cases were searched again, harder and from another seed but with the same potentials. They gave no path that was over 0.02 eV (1%) lower. The guest may push out a host atom that stays near, but the crystal has no other defect. In a real film, grain boundaries are often much faster than the lattice.", "definitions": "A migration barrier is the highest saddle of the lowest path found on which the guest can travel without end in those directions, over its lowest form. Directions are on the conventional cell's three axes. The diffusivity is a lone interstitial's, from harmonic transition-state theory for each hop found, summed over the crystal's network of them. It counts only the guest's own vibrations, and leaves out the host's, tunnelling, recrossing, expansion, melting and changes of phase. The theory fails where a barrier is under a few kT, and an error of 0.1 eV is 0.75 decades at 400 °C. The activation energy and D₀ are those of the tangent to ln D against 1/kT. The permeability is the interstitials' steady flux times a film's thickness, with 1 bar of each named gas on one side and no guest on the other. It assumes a dilute solution, surfaces in equilibrium with the gases, and that no compound of the guest forms, so under a reactive gas it's only a coefficient, to be scaled down to the guest's real activity. A relaxation volume is the defect's swelling of the crystal at a fixed shape: the rise in the cell's pressure times its volume, over the bulk modulus for an even scaling of the perfect crystal. A free crystal's can differ much where the crystal is anisotropic or its atoms shift under pressure, and a small one even in sign. The strain energy is roughly what the even swelling would release, and hasn't been taken off.", "known_errors": "We found no sound measurement for this sort of guest and host, so these values are unchecked. In tests, a still finer mesh moved barriers by up to 0.04 eV (3%) in eight cases, harder datasets at 600 eV by up to 0.01 eV (1%) in six, and a self-consistent density by as much in five. The fine mesh's own correction can be 0.2 eV (about 10%), so the path that the coarse one chose may not be quite the lowest. The cell's size wasn't tested. Relaxation volumes come from the coarse mesh, and were up to 12% off for five interstitials, and probably about 20% for copper's vacancy, though one doubtful test gave 50%. A hop that seemed to lie well under the highest had only one single point, which can miss its top.", "doubts": ["Some of these results are doubtful; see the notes after them."], "host": {"name": "TaB₂", "structure": "AlB₂ type", "space_group": "P6/mmm (191)", "r²SCAN lattice constants, Å": [3.094, 3.093, 3.309], "r²SCAN bulk modulus, under a uniform stretch with no relaxation, GPa": 317, "supercell": "192 sites, about 12 Å or more from their images", "formation energy, eV per atom": {"r²SCAN": -0.67, "r²SCAN+rVV10": -0.68, "PBEsol": -0.71, "RPBE": -0.63}, "r²SCAN mean Bader charges, e": {"Ta": 1.48, "B": -0.74}}, "traps": "In r²SCAN, the B vacancy binds this guest by 1.82 eV. In r²SCAN, the Ta vacancy binds this guest by 3.61 eV. That vacancy isn't a plain one: with the guest a host atom leaves its site. With vacancies in equilibrium, r²SCAN has at most about 10^-27 of the guests as interstitials at 400 °C. So a measured diffusivity would be that much lower, unless the guest moves faster with vacancies, which wasn't calculated. Such traps lower the effective diffusivity, but not the steady permeation by interstitials.", "values": {"migration barrier within the (0 0 1) plane, eV": {"static": {"r²SCAN": 0.35, "r²SCAN+rVV10": 0.37, "PBEsol": 0.41, "RPBE": 0.34}, "with zero-point energies": {"r²SCAN": 0.34, "r²SCAN+rVV10": 0.35, "PBEsol": 0.4, "RPBE": 0.32}}, "migration barrier in all three dimensions, eV": {"static": {"r²SCAN": 1.11, "r²SCAN+rVV10": 1.15, "PBEsol": 1.24, "RPBE": 1.05}, "with zero-point energies": {"r²SCAN": 1.09, "r²SCAN+rVV10": 1.13, "PBEsol": 1.22, "RPBE": 1.03}}, "agreement": "r²SCAN, r²SCAN+rVV10, PBEsol and RPBE put the lowest static barrier from 0.34 to 0.41 eV, a spread of 20% of r²SCAN's value.", "diffusivity in the fastest direction": {"direction, in r²SCAN at 400 °C": "within the (0 0 1) plane", "log₁₀ D, with D in m²/s": {"100 °C": {"r²SCAN": -11.7, "r²SCAN+rVV10": -11.8, "PBEsol": -12.5, "RPBE": -11.4}, "400 °C": {"r²SCAN": -9.6, "r²SCAN+rVV10": -9.7, "PBEsol": -10.0, "RPBE": -9.4}, "800 °C": {"r²SCAN": -8.6, "r²SCAN+rVV10": -8.6, "PBEsol": -8.9, "RPBE": -8.5}}, "activation energy at 400 °C, eV": {"r²SCAN": 0.35, "r²SCAN+rVV10": 0.36, "PBEsol": 0.41, "RPBE": 0.33}, "log₁₀ D₀ at 400 °C, with D₀ in m²/s": {"r²SCAN": -6.9, "r²SCAN+rVV10": -6.9, "PBEsol": -6.9, "RPBE": -6.9}}, "diffusivity in the slowest direction": {"direction, in r²SCAN at 400 °C": "along [0 0 1]", "log₁₀ D, with D in m²/s": {"100 °C": {"r²SCAN": -20.6, "r²SCAN+rVV10": -21.3, "PBEsol": -22.4, "RPBE": -19.9}, "400 °C": {"r²SCAN": -14.0, "r²SCAN+rVV10": -14.4, "PBEsol": -15.0, "RPBE": -13.6}, "800 °C": {"r²SCAN": -10.9, "r²SCAN+rVV10": -11.1, "PBEsol": -11.5, "RPBE": -10.7}}, "activation energy at 400 °C, eV": {"r²SCAN": 1.1, "r²SCAN+rVV10": 1.15, "PBEsol": 1.23, "RPBE": 1.05}, "log₁₀ D₀ at 400 °C, with D₀ in m²/s": {"r²SCAN": -5.7, "r²SCAN+rVV10": -5.7, "PBEsol": -5.7, "RPBE": -5.7}}, "log₁₀ of the permeability in the fastest direction, in atoms m⁻¹ s⁻¹": {"under F₂": {"100 °C": {"r²SCAN": -31.8, "r²SCAN+rVV10": -30.9, "PBEsol": -36.0, "RPBE": -37.3}, "400 °C": {"r²SCAN": -9.8, "r²SCAN+rVV10": -9.3, "PBEsol": -12.1, "RPBE": -12.9}, "800 °C": {"r²SCAN": 0.5, "r²SCAN+rVV10": 0.8, "PBEsol": -1.0, "RPBE": -1.5}}, "under HF and H₂": {"100 °C": {"r²SCAN": -69.2, "r²SCAN+rVV10": -68.2, "PBEsol": -73.1, "RPBE": -73.1}, "400 °C": {"r²SCAN": -30.7, "r²SCAN+rVV10": -30.1, "PBEsol": -32.8, "RPBE": -32.8}, "800 °C": {"r²SCAN": -12.7, "r²SCAN+rVV10": -12.4, "PBEsol": -14.1, "RPBE": -14.1}}}}, "the lowest form, in r²SCAN": {"form": "The guest lies 1.19 Å from the nearest site, which is one of B.", "guest's nearest atoms' distances, Å": {"B": [1.58]}, "guest's Bader charge, e": -0.9, "guest's Bader volume, Å³": 7.1, "quanta of the guest's vibrations, meV": [56, 56, 56], "relaxation volume, Å³": 13.2, "strain energy of the fixed cell, eV": 0.1, "atoms around the guest (x y z from it, Å)": "B 0.00 0.00 1.58; Ta -1.76 -1.02 -0.61; Ta 0.00 2.04 -0.61; Ta 1.76 -1.02 -0.61; B 0.00 0.00 -2.26; B 1.60 0.93 1.39; B 0.00 -1.85 1.39; B -1.60 0.93 1.39; B 1.54 0.89 -2.11; B 0.00 -1.78 -2.11; B -1.54 0.89 -2.11; B -1.54 -2.66 1.20; B -3.08 0.00 1.20; B 1.54 2.66 1.20; B 3.08 0.00 1.20; B 1.54 -2.66 1.20; B -1.54 2.66 1.20; Ta -1.57 -0.91 2.96; Ta 0.00 1.82 2.96; Ta 1.57 -0.91 2.96"}, "the highest saddle for travel within the (0 0 1) plane, in r²SCAN": {"on a hop in which": "the guest moves 0.93 Å", "form": "The guest lies 1.17 Å from the nearest site, which is one of B.", "guest's nearest atoms' distances, Å": {"B": [1.54, 1.84]}, "guest's Bader charge, e": -0.93, "guest's Bader volume, Å³": 7.1, "quanta of the guest's vibrations across the path, meV": [63, 70], "relaxation volume, Å³": 14.4, "strain energy of the fixed cell, eV": 0.12, "atoms around the guest (x y z from it, Å)": "B 0.79 0.46 1.24; B -1.16 -0.67 1.26; Ta -1.11 1.45 -0.95; Ta 0.70 -1.68 -0.95; B 0.66 2.15 1.01; B 2.19 -0.51 1.01; B 0.60 0.35 -2.40; B -0.94 -0.54 -2.36; B -0.96 -2.32 0.95; B -2.48 0.33 0.95; Ta 2.23 1.29 -0.76; Ta -2.49 -1.44 -0.76; Ta -0.93 1.22 2.68; Ta 0.59 -1.42 2.68; B 0.61 2.15 -2.38; B 2.17 -0.55 -2.38; B 2.13 -2.29 0.93; B -0.92 2.99 0.93; B 0.60 -3.19 0.94; B -2.46 2.11 0.94"}, "the highest saddle for travel in all three dimensions, in r²SCAN": {"on a hop in which": "the guest moves 1.83 Å", "form": "The guest lies 0.98 Å from the nearest site, which is one of B.", "guest's nearest atoms' distances, Å": {"B": [1.49, 1.49]}, "guest's Bader charge, e": -1.03, "guest's Bader volume, Å³": 7.5, "quanta of the guest's vibrations across the path, meV": [46, 83], "relaxation volume, Å³": 16.4, "strain energy of the fixed cell, eV": 0.15, "atoms around the guest (x y z from it, Å)": "B 1.02 1.08 0.00; B -1.45 -0.34 0.00; B 2.27 -0.02 0.00; B -1.12 -1.98 0.00; Ta 0.64 -1.11 -1.89; Ta 0.64 -1.11 1.89; B 0.59 2.63 0.00; B -2.57 0.81 0.00; Ta -1.04 1.80 -1.80; Ta -1.04 1.80 1.80; B 2.08 -1.81 0.00; B 0.52 -2.71 0.00; Ta -2.56 -1.02 -1.79; Ta 2.17 1.71 -1.79; Ta -2.56 -1.02 1.79; Ta 2.17 1.71 1.79; B 0.57 0.80 -3.31; B -0.98 -0.10 -3.31; B 0.57 0.80 3.31; B -0.98 -0.10 3.31"}, "path": {"about": "These hops can be repeated without end, with any steps between forms that differ by under 0.35 Å, which are taken to have no barrier and aren't listed. Energies here are r²SCAN's with the quicker settings, which can be 0.1 eV or more off, over form A, which is the lowest. A form with no energy wasn't fully relaxed in DFT, and its shape may be a learned potential's.", "forms": {"A": {"energy, eV": 0.0, "form": "The guest lies 1.19 Å from the nearest site, which is one of B.", "guest's nearest atoms' distances, Å": {"B": [1.58]}}, "B": {"energy, eV": null, "form": "The guest lies 1.28 Å from the nearest site, which is one of B.", "guest's nearest atoms' distances, Å": {"B": [1.64, 1.64], "Ta": [2.05, 2.05]}}}, "hops": [{"from": "A", "to": "B", "in which": "the guest moves 0.93 Å", "top, eV": 0.35}, {"from": "B", "to": "A", "in which": "the guest moves 0.93 Å", "top, eV": 0.35}]}, "notes_on_the_results": {"doubts": ["In r²SCAN, vacancies of all its elements, in the crystal's own proportions, cost only -1.06 eV each. So the real crystal is probably full of them, and the ideal one may describe it poorly."]}, "run_times": ["a perfect crystal, relaxed in r²SCAN in VASP, 4 runs (1 to 12 atoms): 60 to 417 s each on 32 vCPUs (AMD EPYC, Intel Xeon).", "a perfect crystal, relaxed in PBEsol in VASP, 3 runs (1 to 12 atoms): 65 to 209 s each on 32 vCPUs (AMD EPYC, Intel Xeon).", "a perfect crystal, relaxed in RPBE in VASP, 3 runs (1 to 12 atoms): 53 to 324 s each on 32 vCPUs (AMD EPYC).", "a perfect crystal, relaxed in r²SCAN+rVV10 in VASP, 3 runs (1 to 12 atoms): 73 to 400 s each on 32 vCPUs (AMD EPYC, Intel Xeon).", "a reference gas, relaxed in r²SCAN in VASP, with its vibrations, 3 runs (2 atoms): 197 to 355 s each on 16 vCPUs (AMD EPYC, Intel Xeon).", "a reference gas, relaxed in PBEsol in VASP, with its vibrations, 3 runs (2 atoms): 142 to 195 s each on 16 vCPUs (AMD EPYC, Intel Xeon).", "a reference gas, relaxed in RPBE in VASP, with its vibrations, 3 runs (2 atoms): 90 to 153 s each on 16 vCPUs (AMD EPYC).", "a reference gas, relaxed in r²SCAN+rVV10 in VASP, with its vibrations, 3 runs (2 atoms): 550 to 829 s each on 16 vCPUs (AMD EPYC).", "single points in r²SCAN and r²SCAN+rVV10 in VASP, with Bader charges by critic2, and r²SCAN's levels on the fine mesh, 4 runs (192 to 193 atoms): 3,550 to 7,459 s each on 32 vCPUs (AMD EPYC, Intel Xeon).", "a PBEsol single point in VASP, on the coarse mesh, 4 runs (192 to 193 atoms): 715 to 1,104 s each on 16 vCPUs (AMD EPYC, Intel Xeon).", "a RPBE single point in VASP, on the coarse mesh, 4 runs (192 to 193 atoms): 1,035 to 1,856 s each on 16 vCPUs (AMD EPYC, Intel Xeon).", "a search for forms and paths with the learned potential PET-OMat-S 1.0, which only proposes structures (193 atoms): 1,053 s on 8 vCPUs (AMD EPYC).", "a search for forms and paths with the learned potential PET-MAD-S 1.6, which only proposes structures (193 atoms): 2,024 s on 8 vCPUs (AMD EPYC).", "the choice of the next runs, with any further paths from the learned potential PET-OMat-S 1.0, 4 runs: 2 to 3 s each on 4 vCPUs (AMD EPYC, Intel Xeon).", "a r²SCAN single point in VASP, to screen a proposed structure, 11 runs (193 atoms): 909 to 1,368 s each on 16 vCPUs (AMD EPYC, Intel Xeon).", "a r²SCAN relaxation in VASP, with the guest's force constants, 2 runs (193 atoms): 4,670 to 7,528 s each on 32 vCPUs (Intel Xeon).", "a r²SCAN search for a saddle in VASP, with the guest's force constants and a descent to its ends, 2 runs (193 atoms): 8,047 to 8,170 s each on 32 vCPUs (AMD EPYC).", "PBEsol single points in VASP, with and without spin, 2 runs (193 atoms): 1,707 to 2,258 s each on 16 vCPUs (AMD EPYC, Intel Xeon)."]}